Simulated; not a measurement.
{"property": "how strain changes a point defect's energies", "host": "silicon", "formula": "Si", "defect": "S on a site of Si paired with an interstitial Cl", "symbol": "S_Si–Cl_i", "method": "Plane-wave PAW DFT, in a supercell of 256 sites with one k-point away from Γ, Gaussian smearing of 0.01 eV and no symmetry, at 0 K and without vibrations, dispersion or spin–orbit coupling. Each charge starts from its own lowest site, structure and spin, which a search of many sites, rebonded shapes and random moves had found in r²SCAN and HSE06, without strain and with an older build. Other low shapes or spins were tried again here, and any that came lower was taken. HSE06 relaxed the atoms to 0.005 eV/Å without strain, and to 0.01 at each strain of the series. DD-r²SCAN and r²SCAN each moved the atoms again, without strain. Each method has its own lattice and elastic constants, and its cutoff's middle is 390 eV in HSE06, 450 eV in DD-r²SCAN and 450 eV in r²SCAN. DD-r²SCAN is a dielectric-dependent global hybrid on r²SCAN, whose 8.5% of exact exchange is the inverse of r²SCAN's optical permittivity. G₀W₀ gives only the slope of the host's gap, on r²SCAN's orbitals and lattice and among 6×6×6 k-points, and warned that its gap or screening isn't converged. Each relaxed cell was searched for lower electronic states, with an open shell's net spin held. A strained one starts from the unstrained structure and magnetic order, so another form may come lower under strain. Dipoles come from the stress less the perfect supercell's, averaged over the defect's own symmetry. Charged formation energies have Kumagai and Oba's correction, with r²SCAN's static permittivity and its slope in the strain. Their dipoles take the band edge's own slope, in place of the program's estimated offset.", "known_error": "Against measurements, and as a share of their mean size, HSE06 missed the volumes of 12 dopants in Si, Ge, GaAs and diamond by 20% on average, the pressure shifts of 16 levels in Si, Ge, GaAs and InP by 19%, and the traceless dipoles of 6 defects in Si and diamond by 26%, with every clear sign right. Most of those levels' shifts are largely the band's own. No other host was checked, and so no oxide or nitride.", "definitions": "Strain and stress are positive in tension. The conventional cell's a lies along x and its b in the plane of x and y, and tensors are listed as xx, yy, zz, yz, xz and xy. The elastic dipole is minus the formation energy's slope in the strain, with the atoms' chemical potentials fixed. The relaxation volume is that energy's slope in the pressure, where 1 Å³ is 6.24 meV/GPa. It's the crystal's change of volume at a fixed number of sites. An atom's listed neighbours are only its nearest, and may leave out bonds that are over about a tenth longer. A charged defect's values depend on where its electrons go, and have the Fermi level tied to the valence band's top unless they name the conduction band. Where a strain splits either edge, dipoles and slopes take its mean, while the series takes the highest valence state and the lowest conduction one. Under biaxial strain the crystal is a film on the named plane with a free face, and under uniaxial stress a bar along the named direction with free sides, both by linear elasticity. Slopes are for the printed orientation under each equivalent plane or direction. The series takes at each sign the one that lowers the energy most, as if the defect could turn. Each charge is oriented and turned by itself, so the difference of two charges' printed slopes needn't be a level's.", "notes": ["At a biaxial strain of -2% in HSE06, the charge +1 may have changed its form, as an atom moved 0.36 Å."], "host_crystal": {"space_group": "Fd-3m", "a_b_c_Å": {"HSE06": [5.439, 5.439, 5.439], "DD-r²SCAN": [5.438, 5.438, 5.438], "r²SCAN": [5.444, 5.444, 5.444]}, "volume_per_atom_Å3": {"HSE06": 20.11, "DD-r²SCAN": 20.1, "r²SCAN": 20.17}, "bulk_modulus_GPa": {"HSE06": 98, "DD-r²SCAN": 99, "r²SCAN": 97}, "elastic_constants_in_HSE06_GPa": {"C11": 169, "C12": 63, "C44": 81}, "band_gap_eV": {"HSE06": 1.14, "DD-r²SCAN": 1.13, "r²SCAN": 0.77}, "gap_under_pressure_meV_per_GPa": {"HSE06": -17.8, "DD-r²SCAN": -17.0, "r²SCAN": -17.7, "G₀W₀": -15.4}, "dipole_to_add_per_unit_charge_for_the_conduction_band_in_HSE06_eV": [-1.7, -1.7, -1.7, 0.0, 0.0, 0.0]}, "states": [{"charge": 1, "net_spin_μB": 0, "structure_in_HSE06": {"point_group_within_0.04_Å": "m", "in_words": "One Cl lies between the sites, with 1 Si at 2.05 Å. One S lies between the sites, with 3 Si at 2.30 to 2.33 Å and 1 Cl at 2.62 Å. A site of Si, which in the perfect crystal has 4 neighbours at a mean 2.35 Å, is empty, with 3 Si at 2.47 to 2.48 Å and 1 Si at 3.15 Å from its middle. The host's other largest moves are Si by 0.79 Å.", "nearest_atoms_Å": ["Cl -0.58 0.78 -0.79", "S 0.71 -0.83 0.83", "Si -1.94 1.87 -1.87", "Si -1.41 -1.46 1.46", "Si 1.37 1.31 1.46", "Si 1.37 -1.46 -1.31"]}, "elastic_dipole_eV": {"HSE06": [9.9, 11.0, 11.0, -11.0, 9.8, -9.8], "DD-r²SCAN": [11.2, 11.2, 11.2, -10.8, 10.8, -10.8], "r²SCAN": [11.1, 11.1, 11.1, -10.6, 10.6, -10.6]}, "relaxation_volume_Å3": {"HSE06": 17.4, "DD-r²SCAN": 18.2, "r²SCAN": 18.4}, "relaxation_volume_with_the_Fermi_level_at_the_conduction_band_Å3": {"HSE06": 14.5, "DD-r²SCAN": 15.4, "r²SCAN": 15.6}, "slopes_of_the_formation_energy": {"meV_per_%_of_biaxial_strain": {"(0 0 1), (0 1 0)": {"HSE06": -127, "DD-r²SCAN": -142, "r²SCAN": -141}, "(1 0 0)": {"HSE06": -146, "DD-r²SCAN": -142, "r²SCAN": -141}}, "meV_per_%_of_strain_under_uniaxial_stress": {"[1 1 0], [1 0 -1]": {"HSE06": 45, "DD-r²SCAN": 49, "r²SCAN": 47}, "[1 -1 0], [1 0 1]": {"HSE06": -164, "DD-r²SCAN": -182, "r²SCAN": -179}, "[0 1 1]": {"HSE06": 49, "DD-r²SCAN": 49, "r²SCAN": 47}, "[0 1 -1]": {"HSE06": -185, "DD-r²SCAN": -182, "r²SCAN": -179}}}}, {"charge": 0, "net_spin_μB": 1, "structure_in_HSE06": {"point_group_within_0.04_Å": "m", "in_words": "One S lies between the sites, with 2 Si at 2.17 Å. One Cl lies between the sites, with 1 Si at 2.09 Å. A site of Si, which in the perfect crystal has 4 neighbours at a mean 2.35 Å, is empty, with 2 Si at 2.53 Å and 2 Si at 2.92 to 2.96 Å from its middle. The host's other largest moves are Si by 0.60 Å and Si by 0.57 Å. The largest moments, in μB, are 0.38 on Si.", "nearest_atoms_Å": ["S -0.48 -1.24 -0.48", "Cl 0.35 1.26 0.35", "Si 1.79 1.73 1.79", "Si 1.50 -1.60 -1.30", "Si -1.30 -1.60 1.50", "Si -1.58 1.66 -1.58"]}, "elastic_dipole_eV": {"HSE06": [9.4, 18.7, 9.4, 5.6, 5.1, 5.6], "DD-r²SCAN": [10.0, 19.4, 10.0, 5.6, 5.4, 5.6], "r²SCAN": [9.8, 18.8, 9.8, 5.5, 5.1, 5.5]}, "relaxation_volume_Å3": {"HSE06": 20.4, "DD-r²SCAN": 21.2, "r²SCAN": 21.2}, "slopes_of_the_formation_energy": {"meV_per_%_of_biaxial_strain": {"(0 0 1), (1 0 0)": {"HSE06": -211, "DD-r²SCAN": -220, "r²SCAN": -215}, "(0 1 0)": {"HSE06": -50, "DD-r²SCAN": -58, "r²SCAN": -58}}, "meV_per_%_of_strain_under_uniaxial_stress": {"[1 1 0], [0 1 1]": {"HSE06": -158, "DD-r²SCAN": -163, "r²SCAN": -159}, "[1 -1 0], [0 1 -1]": {"HSE06": -39, "DD-r²SCAN": -43, "r²SCAN": -43}, "[1 0 -1]": {"HSE06": 31, "DD-r²SCAN": 30, "r²SCAN": 28}, "[1 0 1]": {"HSE06": -78, "DD-r²SCAN": -84, "r²SCAN": -82}}}}], "levels": [{"transition": "(+1/0)", "above_the_valence_band_eV": {"HSE06": 0.97, "DD-r²SCAN": 0.85, "r²SCAN": 0.63}, "growth_of_its_distance_from_the_valence_band_meV_per_GPa": {"HSE06": 19, "DD-r²SCAN": 19, "r²SCAN": 17}, "growth_of_its_distance_from_the_conduction_band_meV_per_GPa": {"HSE06": -37, "DD-r²SCAN": -36, "r²SCAN": -35}}], "agreement_of_the_methods": "Each of the defect's volumes and slopes has 3 methods. Of the 17 that aren't close to zero, they agree on every sign, and their range is a median 7% of the largest size. They agree on the order of the charges' volumes.", "series_in_HSE06": {"hydrostatic_pressure": {"volume_change_%": [-1.5, 0.0, 1.5], "pressure_GPa": [1.52, 0.0, -1.42], "band_gap_eV": [1.109, 1.136, 1.162], "charge_+1": {"change_in_formation_energy_meV": [160, 0, -159], "the_same_at_the_conduction_band_meV": [133, 0, -133], "mean_distance_from_Cl_to_its_1_nearest_Si_Å": [2.048, 2.05, 2.05], "mean_distance_from_S_to_its_3_nearest_Si_Å": [2.305, 2.317, 2.329]}, "charge_0": {"change_in_formation_energy_meV": [188, 0, -187], "mean_distance_from_S_to_its_2_nearest_Si_Å": [2.168, 2.173, 2.179], "mean_distance_from_Cl_to_its_1_nearest_Si_Å": [2.088, 2.088, 2.089]}, "(+1/0)_above_the_valence_band_eV": [0.994, 0.967, 0.939]}, "biaxial_strain_on_(0 0 1)_unless_another_is_named": {"strain_%": [-2.0, -1.0, 0.0, 1.0, 2.0], "stress_GPa": [-3.92, -1.9, 0.0, 1.8, 3.49], "volume_change_per_unit_strain": 1.26, "band_gap_eV": [0.89, 1.015, 1.136, 0.965, 0.799], "rise_of_the_valence_top_beyond_its_mean_slope_meV": [97, 46, 0, 86, 169], "what_spin–orbit_coupling_would_add_to_that_rise_meV": [0, 0, 0, -14, -16], "charge_+1": {"plane": ["(0 0 1)", "(0 0 1)", null, "(1 0 0)", "(1 0 0)"], "change_in_formation_energy_meV": [311, 161, 0, -68, -148], "the_same_at_the_conduction_band_meV": [65, 40, 0, -239, -485], "mean_distance_from_Cl_to_its_1_nearest_Si_Å": [2.054, 2.052, 2.05, 2.055, 2.059], "mean_distance_from_S_to_its_3_nearest_Si_Å": [2.304, 2.31, 2.317, 2.329, 2.341]}, "charge_0": {"plane": ["(0 1 0)", "(0 1 0)", null, "(0 0 1)", "(0 0 1)"], "change_in_formation_energy_meV": [60, 40, 0, -217, -443], "mean_distance_from_S_to_its_2_nearest_Si_Å": [2.153, 2.163, 2.173, 2.176, 2.179], "mean_distance_from_Cl_to_its_1_nearest_Si_Å": [2.087, 2.088, 2.088, 2.089, 2.088]}, "(+1/0)_above_the_valence_band_eV": [0.716, 0.846, 0.967, 0.818, 0.671]}, "uniaxial_stress_along_[1 1 0]_unless_another_is_named": {"strain_%": [-1.0, 0.0, 1.0], "stress_GPa": [-1.76, 0.0, 1.7], "volume_change_per_unit_strain": 0.59, "band_gap_eV": [1.027, 1.136, 1.048], "rise_of_the_valence_top_beyond_its_mean_slope_meV": [74, 0, 40], "what_spin–orbit_coupling_would_add_to_that_rise_meV": [-13, 0, -5], "charge_+1": {"direction": ["[0 1 1]", null, "[0 1 -1]"], "change_in_formation_energy_meV": [22, 0, -149], "the_same_at_the_conduction_band_meV": [-87, 0, -237], "mean_distance_from_Cl_to_its_1_nearest_Si_Å": [2.05, 2.05, 2.055], "mean_distance_from_S_to_its_3_nearest_Si_Å": [2.309, 2.317, 2.32]}, "charge_0": {"direction": ["[1 0 -1]", null, "[1 1 0]"], "change_in_formation_energy_meV": [-38, 0, -164], "mean_distance_from_S_to_its_2_nearest_Si_Å": [2.169, 2.173, 2.177], "mean_distance_from_Cl_to_its_1_nearest_Si_Å": [2.085, 2.088, 2.083]}, "(+1/0)_above_the_valence_band_eV": [0.907, 0.967, 0.951]}}, "run_times": ["r²SCAN relaxation and search for lower states of the perfect supercell, in the DFT code (256 atoms): 158 s on 16 vCPUs (AMD EPYC).", "r²SCAN relaxation, in the DFT code, 5 runs (257 atoms): 268 to 1,239 s each on 8 vCPUs (AMD EPYC, Intel Xeon).", "HSE06 relaxation and search for lower states of the perfect supercell, in the DFT code (256 atoms): 30 s on one H200.", "HSE06 relaxation and search for lower states, in the DFT code, 2 runs (257 atoms): 44 to 54 s each on one H100.", "HSE06 relaxations and searches for lower states under strain of the perfect supercell, in the DFT code, 3 runs (256 atoms): 59 to 105 s each on one H100.", "HSE06 relaxations and searches for lower states under strain of the perfect supercell, in the DFT code, 5 runs (256 atoms): 56 to 110 s each on one H200.", "HSE06 relaxations and searches for lower states under strain, in the DFT code, 2 runs (257 atoms): 273 to 275 s each on one H100.", "DD-r²SCAN relaxation and search for lower states of the perfect supercell, in the DFT code (256 atoms): 47 s on one H200.", "DD-r²SCAN relaxation and search for lower states, in the DFT code, 2 runs (257 atoms): 55 to 56 s each on one H100.", "r²SCAN relaxation and search for lower states, in the DFT code, 2 runs (257 atoms): 337 to 518 s each on 16 vCPUs (AMD EPYC 9755, Intel Xeon 6975P-C)."]}